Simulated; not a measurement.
{"formula": "Ag2ZnF8", "space_group": "P2_1/c", "property": "elastic stiffness", "method": {"name": "r²SCAN, from the stresses under strains of about 1% with the atoms relaxed, at 0 K", "program": "dft", "known_error": "In our tests of r²SCAN on semiconductors and insulators without moments, the bulk modulus was typically 6% from the measured one (167 crystals), and the shear modulus 4%, mostly too high (57)."}, "notes": ["The constants are the independent ones, in Voigt's notation, with x along a and y in the plane of a and b.", "The first three moduli are a polycrystal's, as Hill's means of Reuss's and Voigt's bounds, and they give the sound speeds and the Debye temperature. The hydrostatic bulk modulus is a single crystal's, in the limit of zero pressure. The minimum conductivity is Cahill's estimate of what vibrations alone would carry in the same solid fully disordered, at high temperature, and isn't the crystal's.", "An elastically stable crystal can still have unstable vibrations.", "The remaining notes are on the crystal's structure and ground state.", "In our tests on oxides and fluorides of Cu or Ag that is beyond divalent, the gap in r²SCAN was typically 45 to 65% narrower than HSE06's, which may itself be too wide."], "caution": "Some of these results are doubtful; see the notes after them.", "structure": {"cell": {"a": 5.497, "b": 5.165, "c": 10.981, "beta": 108.86}, "sites": [["Ag", "4e", 0.359, 0.2246, 0.3254], ["Zn", "2a", 0, 0, 0], ["F", "4e", 0.0577, 0.1423, 0.1795], ["F", "4e", 0.1582, 0.1997, 0.4419], ["F", "4e", 0.3353, 0.6925, 0.5319], ["F", "4e", 0.4421, 0.7347, 0.2881]], "relaxed_in": "r²SCAN", "starting_structure": "a guess, made by putting other elements into another crystal's structure, and relaxing or resizing it with learned potentials"}, "values": {"bulk_modulus_GPa": 34.0, "shear_modulus_GPa": 16.9, "young_modulus_GPa": 43.5, "poisson_ratio": 0.29, "elastically_stable": true, "elastic_constants_GPa": {"C11": 70.0, "C12": 15.5, "C13": 31.7, "C22": 44.4, "C23": 18.7, "C33": 76.0, "C44": 17.1, "C55": 37.4, "C66": 5.8, "C15": -0.8, "C25": -0.8, "C35": 14.3, "C46": 1.5}, "density_g_per_cm3": 4.88, "hydrostatic_bulk_modulus_GPa": 32.3, "bulk_modulus_bounds_GPa": [32.3, 35.8], "shear_modulus_bounds_GPa": [13.4, 20.4], "universal_anisotropy_index": 2.7, "bulk_over_shear_modulus": 2.01, "young_moduli_along_x_y_z_GPa": [54.3, 38.4, 52.4], "linear_compressibilities_along_x_y_z_per_TPa": [7.71, 17.3, 6.03], "longitudinal_sound_speed_km_per_s": 3.41, "transverse_sound_speed_km_per_s": 1.86, "mean_sound_speed_km_per_s": 2.08, "debye_temperature_K": 260, "minimum_lattice_thermal_conductivity_W_per_m_K": 0.7}, "ground_state": {"method": "r²SCAN", "program": "dft", "energy_above_hull_meV_per_atom": 0, "magnetic_order": "none"}, "notes_on_the_results": {"notes": ["The crystal is so anisotropic that its polycrystal's shear modulus, and what follows from that, is only a rough guide."]}, "run_times": {"this_property": ["r²SCAN relaxation in a fixed cell for the elastic constants, 9 runs (22 atoms, 72 k-points): from 11 s (5 steps) to 22 s (4 steps) on 16 vCPUs (AMD EPYC), summing to 2.9 min."]}}